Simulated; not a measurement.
{"formula": "Rb2EuI4", "space_group": "Pbam", "property": "effective masses", "method": {"name": "r²SCAN+rVV10 without spin–orbit coupling or phonons, as the bare bands' conductivity masses, averaged over each edge's carriers at 300 K", "program": "The DFT code and BoltzTraP2 26.3.1", "known_error": "We have no test on magnets or on bands as narrow as its holes', whose masses depend strongly on the functional, and whose real carriers often hop as small polarons."}, "notes": ["A carrier's mass is the harmonic mean over directions.", "The distance to the next band is the least at one k-point, among the states within 0.1 eV of the edge.", "A density-of-states mass is that of one band with both spins which would hold as many carriers.", "Spin–orbit coupling on its heavy atoms can change the masses markedly.", "The moments are held in their order, which a real crystal may have lost at 300 K. Another order, even of nearly the same energy, can halve or double a heavy mass.", "Values are capped at 50 mₑ. A heavier mass is only rough, and the interpolation's noise can make it far too light.", "r²SCAN+rVV10 puts europium's filled 4f states too high, so the holes here may be theirs where a real crystal's aren't.", "The remaining notes are on the crystal's structure and ground state.", "r²SCAN can make the volume of a compound of divalent Eu 5% too small.", "r²SCAN puts europium's filled 4f states too high, so the real gap may be much wider than r²SCAN's.", "With spin–orbit coupling a gap in r²SCAN+rVV10 is usually too narrow, so it needn't be nearer the real one than the gap without.", "r²SCAN+rVV10 can choose the wrong magnetic order, or give one to a crystal that really has none."], "caution": "Some of these results are doubtful; see the notes after them.", "structure": {"cell": {"a": 9.085, "b": 14.446, "c": 4.954}, "sites": [["Rb", "4g", 0.0866, 0.3214, 0], ["Eu", "2b", 0, 0, 0.5], ["I", "4g", 0.2254, 0.053, 0], ["I", "4h", 0.1312, 0.7947, 0.5]], "relaxed_in": "r²SCAN+rVV10", "starting_structure": "a guess, made by putting other elements into another crystal's structure, and relaxing or resizing it with learned potentials"}, "values": {"electron_mass_mₑ": 0.53, "electron_masses_by_direction_mₑ": {"along c": 0.3, "along a": 0.87, "along b": 0.91}, "electron_density_of_states_mass_mₑ": 0.35, "effective_density_of_conduction_states_at_300_K_per_cm3": 5.2e+18, "conduction_bottom_at": "Γ", "distance_to_the_next_conduction_band_of_its_spin_eV": 0.12, "distance_to_the_conduction_bottom_of_the_other_spin_eV": 0.26, "hole_mass_mₑ": "over 50", "hole_masses_by_direction_mₑ": {"along c": "over 50", "along a": "over 50", "along b": "over 50"}, "hole_density_of_states_mass_mₑ": 33, "effective_density_of_valence_states_at_300_K_per_cm3": 4.8e+21, "valence_top_at": "Γ", "distance_to_the_next_valence_band_of_its_spin_eV": 0.0, "distance_to_the_valence_top_of_the_other_spin_eV": 2.69}, "ground_state": {"method": "r²SCAN+rVV10", "program": "dft", "energy_above_hull_meV_per_atom": 7, "magnetic_order": "ferromagnetic", "kind_of_order_is_decided_in_this_method": false}, "notes_on_the_results": {"notes": ["Holes, whose edge lies at Γ: 55 mₑ along c, 1200 along a and 1700 along b, with a harmonic mean of 150. Their density-of-states mass, that of one band with both spins which would hold as many carriers as all their valleys do, is 33.4 mₑ. Two bands of one spin meet at the edge, to within 5 meV. The other spin's edge lies about 2.69 eV lower.", "The gap of these bands, 1.35 eV, is well under HSE06's, 3.42, so a light band's mass is probably too light.", "The remaining notes are on the crystal's structure and ground state.", "The magnetic order is undecided, since the lowest states are too close to rank with confidence.", "The gap depends on the order: in r²SCAN+rVV10 and on the same k-points, another state, with opposed spins and no net moment, has a gap that is 0.08 eV wider."]}, "run_times": {"this_property": ["r²SCAN+rVV10 single point with band energies, 6 runs (14 atoms, 64 k-points, spin-polarised): from 35 s (bands at 10 k-points) to 2.8 min (bands at 320 k-points) on 16 vCPUs (Intel Xeon), summing to 9.7 min.", "BoltzTraP2, band interpolation and Boltzmann transport (14 atoms, 18 bands, 260 irreducible k-points): 15 s on 4 vCPUs (Intel Xeon).", "Together these used 2.6 vCPU-hours."]}}